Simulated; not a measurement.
{"series": "Ag clusters on Ru(0001), with a quarter layer of O in hcp hollows (2×2)", "what_changes": "the number of atoms", "about": "These values are gathered from the members' own records, and the series may have further members that aren't given here. A pair of members is compared in the methods that have both. The methods disagree on it if two put it in opposite orders, each by more than any stated margin, and it's otherwise too close to tell if one is within that margin. Signs are counted likewise. A percentage is null where the mean size is within the margin. Agreement between methods doesn't show that they're right.", "quantities": [{"quantity": "binding of the last atom, against a lone adatom, in eV", "methods_and_checks": ["Slab DFT in our DFT code, on the lowest flat and heaped clusters that a search with learned potentials and DFT found. Each semilocal method relaxed those, and any hybrid's or VASP's values are single points. A positive binding is a gain. One that breaks or much stretches a bond of the slab counts as reacted, and is used only where no other was found, or where most clusters react. A cluster is heaped if an atom sits on top of others, or stands over 1.2 Å above one and clearly further from the slab, so an upright one counts. Any other is called flat, and can be tilted, puckered or even three-dimensional. Either may be a saddle. This method missed our own marks against measurements. In r²SCAN+rVV10, dimers' binding on metals had a median error of 47% (0.09 eV; always guessing the measured median gives 34%), too strong in 6 of 14, with the right sign in 10 of 11 changes over 0.1 eV. Lone atoms' binding, nearly all on metals, had a median error of 26% (0.53 eV; always guessing the measured median gives 15%), too strong in 21 of 26, with the right sign in 48 of 62 changes over 0.1 eV. Whether the flat cluster of six is the lower gave the observed wetting in 50 of 59 pairs, and wrongly said 'wets' in 9 and 'does not wet' in 0, while guessing that metals alone are wetted gets 50. No nitride, silica or passivated face was among these. The search can miss a form's lowest cluster, and the slab, its mesh or a sheet's cell can be too small. A search of twice the effort from another seed, on 25 random pairs whose surface mostly stays intact, ended over 0.1 eV lower for 8 of 129 structures and as much higher for 1 (by at most 1.2 eV, or 11% of that one's binding against free atoms). It found 6 forms that the first hadn't, and missed 3. With a denser mesh (and a metal one layer thicker) or a wider sheet, the binding per atom of 12 clusters of four against free atoms moved by at most 0.09 eV (2%). Heaped less flat moved by at most 0.11 eV (10% of its mean size), but for one case whose new search missed the lowest heap, by 2.0 eV."], "members": [{"member": "2 atoms", "note": "Its own record lists doubts.", "r²SCAN+rVV10": 0.18, "RPBE": 0.0, "PBEsol": 0.16}, {"member": "3 atoms", "note": "Its own record lists doubts.", "r²SCAN+rVV10": 0.43, "RPBE": 0.2, "PBEsol": 0.41}, {"member": "4 atoms", "note": "Its own record lists doubts.", "r²SCAN+rVV10": 0.09, "RPBE": 0.04, "PBEsol": 0.07}, {"member": "5 atoms", "note": "Its own record lists doubts.", "r²SCAN+rVV10": 0.25, "RPBE": -0.07, "PBEsol": 0.24}, {"member": "6 atoms", "note": "Its own record lists doubts.", "r²SCAN+rVV10": 0.23, "RPBE": 0.1, "PBEsol": 0.17}], "agreement": {"margin": 0.05, "all methods": {"on_each_member's_sign": {"agree": 2, "disagree": 1, "too_close_to_tell": 2}, "on_each_pair's_order": {"agree": 5, "disagree": 3, "too_close_to_tell": 2}}, "RPBE against r²SCAN+rVV10": {"on_each_member's_sign": {"agree": 2, "disagree": 1, "too_close_to_tell": 2}, "on_each_pair's_order": {"agree": 5, "disagree": 2, "too_close_to_tell": 3}, "mean_difference": -0.182, "mean_absolute_difference_as_percent_of_the_mean_size": 77.1, "mean_absolute_difference_in_changes_between_members_as_percent_of_their_mean_size": 85.3}, "PBEsol against r²SCAN+rVV10": {"on_each_member's_sign": {"agree": 5, "disagree": 0}, "on_each_pair's_order": {"agree": 8, "disagree": 0, "too_close_to_tell": 2}, "mean_difference": -0.026, "mean_absolute_difference_as_percent_of_the_mean_size": 11.0, "mean_absolute_difference_in_changes_between_members_as_percent_of_their_mean_size": 13.3}}}, {"quantity": "energy per atom over the bulk metal, in eV", "methods_and_checks": ["Slab DFT in our DFT code, on the lowest flat and heaped clusters that a search with learned potentials and DFT found. Each semilocal method relaxed those, and any hybrid's or VASP's values are single points. A positive binding is a gain. One that breaks or much stretches a bond of the slab counts as reacted, and is used only where no other was found, or where most clusters react. A cluster is heaped if an atom sits on top of others, or stands over 1.2 Å above one and clearly further from the slab, so an upright one counts. Any other is called flat, and can be tilted, puckered or even three-dimensional. Either may be a saddle. This method missed our own marks against measurements. In r²SCAN+rVV10, dimers' binding on metals had a median error of 47% (0.09 eV; always guessing the measured median gives 34%), too strong in 6 of 14, with the right sign in 10 of 11 changes over 0.1 eV. Lone atoms' binding, nearly all on metals, had a median error of 26% (0.53 eV; always guessing the measured median gives 15%), too strong in 21 of 26, with the right sign in 48 of 62 changes over 0.1 eV. Whether the flat cluster of six is the lower gave the observed wetting in 50 of 59 pairs, and wrongly said 'wets' in 9 and 'does not wet' in 0, while guessing that metals alone are wetted gets 50. No nitride, silica or passivated face was among these. The search can miss a form's lowest cluster, and the slab, its mesh or a sheet's cell can be too small. A search of twice the effort from another seed, on 25 random pairs whose surface mostly stays intact, ended over 0.1 eV lower for 8 of 129 structures and as much higher for 1 (by at most 1.2 eV, or 11% of that one's binding against free atoms). It found 6 forms that the first hadn't, and missed 3. With a denser mesh (and a metal one layer thicker) or a wider sheet, the binding per atom of 12 clusters of four against free atoms moved by at most 0.09 eV (2%). Heaped less flat moved by at most 0.11 eV (10% of its mean size), but for one case whose new search missed the lowest heap, by 2.0 eV."], "members": [{"member": "2 atoms", "note": "Its own record lists doubts.", "r²SCAN+rVV10": 0.5, "RPBE": 0.33, "PBEsol": 0.5}, {"member": "3 atoms", "note": "Its own record lists doubts.", "r²SCAN+rVV10": 0.39, "RPBE": 0.27, "PBEsol": 0.39}, {"member": "4 atoms", "note": "Its own record lists doubts.", "r²SCAN+rVV10": 0.42, "RPBE": 0.27, "PBEsol": 0.41}, {"member": "5 atoms", "note": "Its own record lists doubts.", "r²SCAN+rVV10": 0.4, "RPBE": 0.3, "PBEsol": 0.4}, {"member": "6 atoms", "note": "Its own record lists doubts.", "r²SCAN+rVV10": 0.4, "RPBE": 0.29, "PBEsol": 0.4}], "agreement": {"margin": 0.04, "all methods": {"on_each_member's_sign": {"agree": 5, "disagree": 0}, "on_each_pair's_order": {"agree": 2, "disagree": 0, "too_close_to_tell": 8}}, "RPBE against r²SCAN+rVV10": {"on_each_member's_sign": {"agree": 5, "disagree": 0}, "on_each_pair's_order": {"agree": 2, "disagree": 0, "too_close_to_tell": 8}, "mean_difference": -0.13, "mean_absolute_difference_as_percent_of_the_mean_size": 30.8, "mean_absolute_difference_in_changes_between_members_as_percent_of_their_mean_size": 75.0}, "PBEsol against r²SCAN+rVV10": {"on_each_member's_sign": {"agree": 5, "disagree": 0}, "on_each_pair's_order": {"agree": 4, "disagree": 0, "too_close_to_tell": 6}, "mean_difference": -0.002, "mean_absolute_difference_as_percent_of_the_mean_size": 0.5, "mean_absolute_difference_in_changes_between_members_as_percent_of_their_mean_size": 8.3}}}, {"quantity": "heaped less flat, for the whole cluster (positive if flat is lower), in eV", "methods_and_checks": ["Slab DFT in our DFT code, on the lowest flat and heaped clusters that a search with learned potentials and DFT found. Each semilocal method relaxed those, and any hybrid's or VASP's values are single points. A positive binding is a gain. One that breaks or much stretches a bond of the slab counts as reacted, and is used only where no other was found, or where most clusters react. A cluster is heaped if an atom sits on top of others, or stands over 1.2 Å above one and clearly further from the slab, so an upright one counts. Any other is called flat, and can be tilted, puckered or even three-dimensional. Either may be a saddle. This method missed our own marks against measurements. In r²SCAN+rVV10, dimers' binding on metals had a median error of 47% (0.09 eV; always guessing the measured median gives 34%), too strong in 6 of 14, with the right sign in 10 of 11 changes over 0.1 eV. Lone atoms' binding, nearly all on metals, had a median error of 26% (0.53 eV; always guessing the measured median gives 15%), too strong in 21 of 26, with the right sign in 48 of 62 changes over 0.1 eV. Whether the flat cluster of six is the lower gave the observed wetting in 50 of 59 pairs, and wrongly said 'wets' in 9 and 'does not wet' in 0, while guessing that metals alone are wetted gets 50. No nitride, silica or passivated face was among these. The search can miss a form's lowest cluster, and the slab, its mesh or a sheet's cell can be too small. A search of twice the effort from another seed, on 25 random pairs whose surface mostly stays intact, ended over 0.1 eV lower for 8 of 129 structures and as much higher for 1 (by at most 1.2 eV, or 11% of that one's binding against free atoms). It found 6 forms that the first hadn't, and missed 3. With a denser mesh (and a metal one layer thicker) or a wider sheet, the binding per atom of 12 clusters of four against free atoms moved by at most 0.09 eV (2%). Heaped less flat moved by at most 0.11 eV (10% of its mean size), but for one case whose new search missed the lowest heap, by 2.0 eV."], "members": [{"member": "3 atoms", "note": "Its own record lists doubts.", "r²SCAN+rVV10": 0.94, "RPBE": 0.36, "PBEsol": 0.88}, {"member": "4 atoms", "note": "Its own record lists doubts.", "r²SCAN+rVV10": 0.28, "RPBE": -0.12, "PBEsol": 0.21}, {"member": "5 atoms", "note": "Its own record lists doubts.", "r²SCAN+rVV10": 0.42, "RPBE": -0.03, "PBEsol": 0.35}, {"member": "6 atoms", "note": "Its own record lists doubts.", "r²SCAN+rVV10": 0.29, "RPBE": -0.15, "PBEsol": 0.2}], "agreement": {"margin": 0.05, "all methods": {"on_each_member's_sign": {"agree": 1, "disagree": 2, "too_close_to_tell": 1}, "on_each_pair's_order": {"agree": 5, "disagree": 0, "too_close_to_tell": 1}}, "RPBE against r²SCAN+rVV10": {"on_each_member's_sign": {"agree": 1, "disagree": 2, "too_close_to_tell": 1}, "on_each_pair's_order": {"agree": 5, "disagree": 0, "too_close_to_tell": 1}, "mean_difference": -0.467, "mean_absolute_difference_as_percent_of_the_mean_size": 96.9, "mean_absolute_difference_in_changes_between_members_as_percent_of_their_mean_size": 26.1}, "PBEsol against r²SCAN+rVV10": {"on_each_member's_sign": {"agree": 4, "disagree": 0}, "on_each_pair's_order": {"agree": 5, "disagree": 0, "too_close_to_tell": 1}, "mean_difference": -0.0725, "mean_absolute_difference_as_percent_of_the_mean_size": 15.0, "mean_absolute_difference_in_changes_between_members_as_percent_of_their_mean_size": 4.3}}}]}